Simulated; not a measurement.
{"film": "amorphous In–Ga oxide (In:Ga = 1:5)", "defect": "two H in an oxygen vacancy", "series": "Pairs of H in oxygen vacancies in amorphous In–Ga oxide (In:Ga = 1:5), from site to site", "method": "Plane-wave PAW DFT in our DFT code, at the one k-point (¼, ¼, ¼) and at the film's own fixed lattice. r²SCAN found the structures, with the middle of a smooth cutoff at 330 eV in the searches and then at 540 eV. HSE06, DD-PBE0 and HISS are single points at those structures, at 510 eV. DD-PBE0 has 1/ε∞ = 0.298 of exact exchange, by the film's calculated ε∞, and HISS is a double range-separated hybrid. An even number of electrons was relaxed without spin, and then tested for a lower magnetic state in r²SCAN, but in the hybrids only at saddles with a narrow gap. \"HSE06, relaxed\" is no single point, but has each structure converged again in HSE06. At each charge DFT relaxed starting structures about the site, and for a full shell that stayed there a learned potential proposed more. The lowest form at the site was taken, which needn't be the lowest in the cell. Where hops were searched, it then settled, step by step, into any lower minimum that it reaches with its electrons kept, either over less than 0.2 eV or, if that minimum is no hop away, by a way no higher than its lowest hop. Values are for the settled form unless they say otherwise. At charge 0 only forms with both H on metals were searched, and others may lie lower. At +2, which was searched less widely, the pair is H₂, or one H on metal with a hydroxyl near it. A hop moves an O or H by over 1.5 Å to another site, or changes what an H is bonded to. It keeps any trapped electrons at every minimum and saddle on its way, and in r²SCAN has a barrier back of at least 0.15 eV. Its barrier is r²SCAN's highest saddle over the start, with no zero-point energy or correction for images. Where it has several, those within 0.1 eV of that one were tested too, and some lower ones, as where its prefactor is large. Its rate adds the waiting time over any of them that lengthens the wait by a quarter or more in some method. An untested one may still be the slowest. A rate is along that one way, and counts no time in any minimum but the start. A hop's end may fall further. A single hop may be undone, so these aren't the activation energies of diffusion. Climbing-image nudged elastic bands (NEBs) ran towards the likeliest neighbouring minima. A saddle was sought at each hump, and any that converged was relaxed down both sides, until saddles, or NEBs with no hump, joined the two ends, or a few rounds had run. The lowest hops found are given, with each sort of end in turn. Rates are from harmonic transition-state theory with quantum modes and no thermal expansion, times Skodje and Truhlar's tunnelling factor for a parabolic barrier. A prefactor is one saddle's rate divided by exp(−barrier/kT), so it includes the zero-point energy, which the barrier leaves out. Every method's rate has r²SCAN's prefactor, in which any other mode within 15 cm⁻¹ of zero counts as 15. The modes are the whole cell's, at the lower cutoff. Structures and charges are r²SCAN's. In, Ga and Zn count as bonded to O within 2.65, 2.35 and 2.5 Å, and to H within 2.45, 2.2 and 2.25. A bond to O is broken or made if it passes that by 0.15 Å on both sides. Coordinates are in Å from the O, the vacant site, the H or the middle of two H.", "film's_making": "The film is modelled by 8 cubic, periodic and stoichiometric cells of 180 atoms, with no surface and no hydrogen of their own. A learned potential cooled each from a melt, at 10 K/ps from 1,900 to 700 K, at no pressure. r²SCAN relaxed the cells to zero pressure, though a cube keeps a shear stress of about 1 GPa, and aged them: it put a vacancy (neutral, and +2) or a proton at each O, or a hydride beside each metal atom, relaxed, undid that and relaxed again, and kept any form that was over 0.04 eV lower with no O–O or metal–metal bond. A wider search can still find lower ones. A sputtered or ALD film isn't made so, and its structure may differ.", "known_errors": "At 34 sites r²SCAN's search was repeated with twice the effort and another seed. Of their 50 lowest barriers, 37 stayed within 0.05 eV. The rest moved by a median of 24%, and three several-fold, mostly as the defect began in another form. At the full cutoff and with opposite finite differences, 12 hops' r²SCAN prefactors moved by 0.08 of a decade (root mean square; 20%), but the harmonic approximation itself wasn't tested. Converged again in cells eight times as large, in r²SCAN at the lower cutoff, 61 barriers moved by 0.10 eV (root mean square; 12% of their mean), and most where the defect rearranges the film widely. Nine more had saddles whose filled level lay over r²SCAN's conduction edge or within 0.3 eV of it, and at least four of those ionised. Even with their electrons kept at the defect, the nine fell by 25% on average (17% in HSE06 at those structures), and two by over 75%. At the same structures, 31 r²SCAN barriers differed in VASP by 0.05 eV (root mean square; 6%). Against the RPA at the same structures, 36 barriers of defects with H were on average 12% lower in r²SCAN, and 7 to 8% in HSE06 and DD-PBE0, while HISS's scattered by 12%. For 24 of bare vacancies, the root mean square difference was 5% in HSE06 and DD-PBE0, 10% in r²SCAN and 14% in HISS.", "lab_check": "We found no measured barrier or rate that is known to be this defect's, so these values are unchecked. Models of films' anneals and transistors' drift that were built on like calculations have missed their tests against measurements.", "cell": {"atoms": "In12 Ga60 O108", "side_Å": 12.96, "film's_density_g/cm³": 5.5}, "site": "cell 5, site 147 (Ga3), an O that was chosen at random, apart from its cell's others", "charges": [{"charge": "0", "start": {"vacant_O_site_in_the_perfect_film": {"its_metals_(and_how_many_O_each_has)": "Ga at 1.85 Å (4 O), Ga at 1.90 Å (5 O), Ga at 1.91 Å (5 O)", "Bader_charge_e": -1.32, "electron's_potential_energy_over_the_mean_at_O_eV": -0.59}, "hydrogen_is": "two H on metals", "hydrogen": [{"nearest_O_Å": 2.384, "its_metals": "Ga at 1.52 Å (3 O)", "other_H_Å": 2.129, "Bader_charge_e": -0.38}, {"nearest_O_Å": 2.602, "its_metals": "Ga at 1.67 Å (4 O), Ga at 1.85 Å (4 O)", "other_H_Å": 2.129, "Bader_charge_e": -0.48}]}, "search": "31 relaxations at neighbouring places, 18 NEBs and 22 saddles", "hops": [{"hop": "from two H on metals to one H on metal and a hydroxyl", "saddles_on_the_way": 1, "H_moves_Å": [2.07, 0.38], "film's_change": {"furthest_move": "Ga by 0.74 Å", "move_over_0.5_Å": "2 Ga", "bonds_broken": "3 Ga–O"}, "saddle": {"its_unstable_mode_moves_most": "H", "hydrogen": [{"nearest_O_Å": 1.315, "next_O_Å": 2.73, "between_those_O_Å": 2.84, "nearest_O's_metals": "Ga at 1.85 Å (4 O), Ga at 1.90 Å (5 O)", "its_metals": "Ga at 1.80 Å (3 O)", "other_H_Å": 2.37, "Bader_charge_e": 0.16}, {"nearest_O_Å": 2.562, "its_metals": "Ga at 1.68 Å (4 O), Ga at 1.83 Å (4 O)", "other_H_Å": 2.37, "Bader_charge_e": -0.49}], "atoms_within_3.5_Å_of_the_moving_H_xyz": "H 0.00 0.00 0.00; O -0.08 1.27 0.32; Ga 0.06 -1.43 -1.09; Ga 1.07 1.79 -1.03; H 2.24 0.44 -0.65; Ga 2.46 -0.55 0.69; O -2.71 0.22 0.11; O 1.34 -1.67 1.86; O -0.73 -0.72 -2.67; Ga 0.16 2.01 2.05; O 2.19 0.87 1.95; O -1.22 -2.79 -0.69; In -2.49 -1.94 0.61; O -0.68 0.71 3.07; O -0.17 2.43 -2.28; Ga 0.06 -1.02 3.24; O -1.43 -1.93 2.47; Ga -2.73 1.94 0.83", "imaginary_wavenumber_cm⁻¹": 1178}, "end": {"hydrogen_is": "one H on metal and a hydroxyl", "hydrogen": [{"nearest_O_Å": 0.985, "next_O_Å": 1.72, "between_those_O_Å": 2.67, "nearest_O's_metals": "Ga at 1.91 Å (4 O), Ga at 1.92 Å (4 O)", "other_H_Å": 3.182, "Bader_charge_e": 0.63}, {"nearest_O_Å": 2.479, "its_metals": "Ga at 1.59 Å (4 O), Ga at 1.95 Å (3 O)", "other_H_Å": 3.182, "Bader_charge_e": -0.48}], "trapped_electrons": {"of_the_highest_filled_level": "Ga with 3 O has 22% (and gains 0.72 e), Ga with 3 O has 16% (and gains 0.58 e)", "closest_of_those_metals": "Ga–Ga at 2.38 Å, against 3.17 in the perfect film"}}, "end_over_the_start_eV": {"r²SCAN": -0.21, "HSE06": -0.29, "DD-PBE0": -0.27, "HISS": -0.22, "HSE06, relaxed": -0.29}, "barrier_eV": {"r²SCAN": 0.9, "HSE06": 0.93, "DD-PBE0": 0.99, "HISS": 1.15, "HSE06, relaxed": 0.93}, "barrier's_range_across_methods": {"eV": 0.25, "percent_of_their_mean": 26}, "zero-point_change_eV": -0.09, "rates": {"100 °C": {"prefactor_THz": 530.0, "log10_of_the_rate_per_second": {"r²SCAN": 2.6, "HSE06": 2.2, "DD-PBE0": 1.3, "HISS": -0.8, "HSE06, relaxed": 2.2}, "range_in_decades": 3.4, "H's_rate_over_D's": 4.0}, "250 °C": {"prefactor_THz": 170.0, "log10_of_the_rate_per_second": {"r²SCAN": 5.6, "HSE06": 5.3, "DD-PBE0": 4.6, "HISS": 3.2, "HSE06, relaxed": 5.3}, "range_in_decades": 2.4, "H's_rate_over_D's": 2.4}, "400 °C": {"prefactor_THz": 100.0, "log10_of_the_rate_per_second": {"r²SCAN": 7.3, "HSE06": 7.1, "DD-PBE0": 6.6, "HISS": 5.4, "HSE06, relaxed": 7.1}, "range_in_decades": 1.9, "H's_rate_over_D's": 1.9}}}, {"hop": "H moves among the metals", "saddles_on_the_way": 2, "H_moves_Å": [2.08, 1.34], "film's_change": {"furthest_move": "O by 1.40 Å", "move_over_0.5_Å": "4 O and 1 Ga", "bonds_broken": "2 Ga–O", "bonds_made": "5 Ga–O"}, "saddle": {"its_unstable_mode_moves_most": "H", "hydrogen": [{"nearest_O_Å": 2.4, "its_metals": "Ga at 1.76 Å (3 O), Ga at 1.98 Å (4 O)", "other_H_Å": 2.5, "Bader_charge_e": -0.45}, {"nearest_O_Å": 2.378, "its_metals": "Ga at 1.71 Å (3 O), Ga at 1.73 Å (5 O)", "other_H_Å": 2.5, "Bader_charge_e": -0.45}], "atoms_within_3.5_Å_of_the_moving_H_xyz": "H 0.00 0.00 0.00; Ga -0.67 0.58 -1.52; Ga 0.77 -1.00 1.52; O -2.04 -0.67 -1.07; Ga 1.44 -1.36 -1.38; O 0.63 0.73 2.24; O 2.41 0.02 -0.47; H -0.01 2.14 -1.29; O 1.13 -2.34 0.17; O 0.27 -0.66 -2.60; O -2.29 0.22 2.14; Ga 2.52 1.98 -0.08; O -0.24 -2.07 2.65; O 1.23 3.11 0.50; In -3.39 0.15 0.28", "imaginary_wavenumber_cm⁻¹": 238}, "end": {"hydrogen_is": "two H on metals", "hydrogen": [{"nearest_O_Å": 2.345, "its_metals": "Ga at 1.58 Å (4 O), Ga at 2.19 Å (4 O)", "other_H_Å": 2.567, "Bader_charge_e": -0.44}, {"nearest_O_Å": 2.23, "its_metals": "Ga at 1.53 Å (3 O)", "other_H_Å": 2.567, "Bader_charge_e": -0.38}]}, "end_over_the_start_eV": {"r²SCAN": 0.78, "HSE06": 0.72, "DD-PBE0": 0.72, "HISS": 0.74, "HSE06, relaxed": 0.73}, "barrier_eV": {"r²SCAN": 1.09, "HSE06": 1.09, "DD-PBE0": 1.13, "HISS": 1.26, "HSE06, relaxed": 1.1}, "barrier's_range_across_methods": {"eV": 0.17, "percent_of_their_mean": 15}, "zero-point_change_eV": -0.06, "rates": {"100 °C": {"prefactor_THz": 6.9, "log10_of_the_rate_per_second": {"r²SCAN": -1.8, "HSE06": -1.9, "DD-PBE0": -2.5, "HISS": -4.2, "HSE06, relaxed": -2.0}, "range_in_decades": 2.3, "H's_rate_over_D's": 1.7}, "250 °C": {"prefactor_THz": 4.2, "log10_of_the_rate_per_second": {"r²SCAN": 2.2, "HSE06": 2.1, "DD-PBE0": 1.7, "HISS": 0.5, "HSE06, relaxed": 2.0}, "range_in_decades": 1.7, "H's_rate_over_D's": 1.5}, "400 °C": {"prefactor_THz": 3.3, "log10_of_the_rate_per_second": {"r²SCAN": 4.4, "HSE06": 4.3, "DD-PBE0": 4.0, "HISS": 3.1, "HSE06, relaxed": 4.3}, "range_in_decades": 1.3, "H's_rate_over_D's": 1.4}}}, {"hop": "from two H on metals to H₂", "saddles_on_the_way": 1, "H_moves_Å": [2.85, 1.61], "film's_change": {"furthest_move": "Ga by 0.63 Å", "move_over_0.5_Å": "1 Ga", "bonds_broken": "2 Ga–O", "bonds_made": "1 Ga–O"}, "saddle": {"its_unstable_mode_moves_most": "H", "hydrogen": [{"nearest_O_Å": 2.612, "its_metals": "Ga at 1.86 Å (3 O), Ga at 1.86 Å (3 O), Ga at 2.13 Å (3 O)", "other_H_Å": 0.949, "Bader_charge_e": -0.06}, {"nearest_O_Å": 2.271, "its_metals": "Ga at 1.65 Å (3 O)", "other_H_Å": 0.949, "Bader_charge_e": -0.31}], "atoms_within_3.5_Å_of_the_moving_H_xyz": "H 0.00 0.00 0.00; H 0.38 0.74 -0.45; Ga 0.69 -0.81 1.52; Ga -1.04 -1.52 -0.28; Ga -0.52 2.07 -0.04; O -1.84 -0.66 -1.73; O -1.66 1.69 1.31; O 0.98 -0.59 -2.55; O 1.97 -1.88 0.67; O 0.91 0.72 2.56; Ga 2.06 0.86 -2.10; O -0.27 -2.98 -1.13; O 1.06 2.39 -1.86; O 0.85 3.01 0.76; O -1.47 2.52 -1.50; Ga -0.79 -0.22 -3.22; O 0.02 -1.83 2.92; O 3.36 0.19 -0.92", "imaginary_wavenumber_cm⁻¹": 349}, "end": {"hydrogen_is": "H₂", "hydrogen": [{"nearest_O_Å": 2.363, "its_metals": "Ga at 1.96 Å (3 O)", "other_H_Å": 0.778, "Bader_charge_e": -0.26}, {"nearest_O_Å": 1.71, "other_H_Å": 0.778, "Bader_charge_e": 0.23}], "trapped_electrons": {"of_the_highest_filled_level": "Ga with 3 O has 20% (and gains 0.67 e), Ga with 3 O has 15% (and gains 0.60 e)", "closest_of_those_metals": "Ga–Ga at 2.45 Å, against 3.17 in the perfect film"}}, "end_over_the_start_eV": {"r²SCAN": 0.77, "HSE06": 0.79, "DD-PBE0": 0.85, "HISS": 0.96, "HSE06, relaxed": 0.79}, "barrier_eV": {"r²SCAN": 1.54, "HSE06": 1.59, "DD-PBE0": 1.65, "HISS": 1.77, "HSE06, relaxed": 1.6}, "barrier's_range_across_methods": {"eV": 0.23, "percent_of_their_mean": 14}, "zero-point_change_eV": -0.03, "rates": {"100 °C": {"prefactor_THz": 8.8, "log10_of_the_rate_per_second": {"r²SCAN": -7.8, "HSE06": -8.6, "DD-PBE0": -9.4, "HISS": -11.0, "HSE06, relaxed": -8.6}, "range_in_decades": 3.2, "H's_rate_over_D's": 1.3}, "250 °C": {"prefactor_THz": 7.8, "log10_of_the_rate_per_second": {"r²SCAN": -1.9, "HSE06": -2.5, "DD-PBE0": -3.0, "HISS": -4.2, "HSE06, relaxed": -2.5}, "range_in_decades": 2.3, "H's_rate_over_D's": 1.2}, "400 °C": {"prefactor_THz": 7.3, "log10_of_the_rate_per_second": {"r²SCAN": 1.4, "HSE06": 0.9, "DD-PBE0": 0.5, "HISS": -0.4, "HSE06, relaxed": 0.9}, "range_in_decades": 1.8, "H's_rate_over_D's": 1.2}}}]}], "note_on_the_runs": "A run of rough relaxations has up to four, with the time of all and the steps of the longest.", "run_times": ["rough r²SCAN relaxations of a search, in our DFT code, 8 runs (181 atoms): 805 to 2,448 s each on 4 vCPUs (AMD EPYC, Intel Xeon).", "rough r²SCAN bands, with their saddles and descents, in our DFT code, 16 runs (181 atoms): 84 to 6,109 s each on 8 vCPUs (AMD EPYC, Intel Xeon).", "rough r²SCAN bands, with their saddles and descents, in our DFT code, 2 runs (181 atoms): 1,578 to 2,152 s each on 4 vCPUs (AMD EPYC).", "r²SCAN saddle search and single point, in our DFT code, 3 runs (181 atoms): 225 to 676 s each on 8 vCPUs (AMD EPYC, Intel Xeon).", "single points in HSE06, DD-PBE0, HISS, with the search for lower states, in our DFT code, 6 runs (181 atoms): 40 to 43 s each on one H100.", "HSE06 saddle search and single point, in our DFT code, 3 runs (181 atoms): 29 to 39 s each on one H100.", "r²SCAN relaxation and single point, in our DFT code, 3 runs (181 atoms): 283 to 555 s each on 8 vCPUs (Intel Xeon).", "HSE06 relaxation and single point, in our DFT code, 3 runs (181 atoms): 29 to 35 s each on one H100.", "the whole cell's rough r²SCAN force constants, by finite differences, in our DFT code, 4 runs (181 atoms): 206 to 243 s each on one H100."]}